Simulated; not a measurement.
{"series": "Paramagnetic pairs with a vacancy of O in zircon, ZrSiO₄, at the charge -3", "what_changes": "its partner (a small v is a vacancy)", "about": "These values are gathered from the members' own records, and the series may have further members that aren't given here. A pair of members is compared in the methods that have both. The methods disagree on it if two put it in opposite orders, each by more than any stated margin, and it's otherwise too close to tell if one is within that margin. Signs are counted likewise. A percentage is null where the mean size is within the margin. Agreement between methods doesn't show that they're right.", "quantities": [{"quantity": "the principal hyperfine coupling of ¹⁷O, for the shell and along the axis where it's largest in HSE06, in MHz", "methods_and_checks": ["These are calculated by DFT in VASP, in HSE06, a dielectric-dependent PBE0, r²SCAN and PBEsol, all at HSE06's static structure, with no spin–orbit coupling. Even in the hybrids, a small isotropic part can be off by tens of per cent or more for that reason, as each record's tests on radicals show. Each cell has one k-point. For the same spin density a coupling goes as 1/S. Against measured couplings, HSE06's median error in size was 7% for nuclei other than transition-metal guests' own, which passed our check, and 39% for those, which missed it: d³ and d⁵ ions were too small, and the d⁷ and d⁸ ions of Co, Ni and Cu too large."], "members": [{"member": "v_O, S = 1/2", "note": "a small coupling of Zr is rough; the PAW file's error in its metal's a is large", "HSE06": -17.4, "DD-PBE0": -17.3, "r²SCAN": -20.1, "PBEsol": -19.1}, {"member": "v_Si, S = 1/2", "note": "a small coupling of Zr is rough; the PAW file's error in its metal's a is large", "HSE06": -37.1, "DD-PBE0": -37.2, "r²SCAN": -38.3, "PBEsol": -36.6}], "agreement": {"margin": 1.0, "all methods": {"on_each_member's_sign": {"agree": 2, "disagree": 0}, "on_each_pair's_order": {"agree": 1, "disagree": 0}}, "DD-PBE0 against HSE06": {"on_each_member's_sign": {"agree": 2, "disagree": 0}, "on_each_pair's_order": {"agree": 1, "disagree": 0}, "mean_difference": 0.0, "mean_absolute_difference_as_percent_of_the_mean_size": 0.4, "mean_absolute_difference_in_changes_between_members_as_percent_of_their_mean_size": 1.0}, "r²SCAN against HSE06": {"on_each_member's_sign": {"agree": 2, "disagree": 0}, "on_each_pair's_order": {"agree": 1, "disagree": 0}, "mean_difference": -1.95, "mean_absolute_difference_as_percent_of_the_mean_size": 7.2, "mean_absolute_difference_in_changes_between_members_as_percent_of_their_mean_size": 7.6}, "PBEsol against HSE06": {"on_each_member's_sign": {"agree": 2, "disagree": 0}, "on_each_pair's_order": {"agree": 1, "disagree": 0}, "mean_difference": -0.6, "mean_absolute_difference_as_percent_of_the_mean_size": 4.0, "mean_absolute_difference_in_changes_between_members_as_percent_of_their_mean_size": 11.2}}}, {"quantity": "the principal hyperfine coupling of ²⁹Si, for the shell and along the axis where it's largest in HSE06, in MHz", "methods_and_checks": ["These are calculated by DFT in VASP, in HSE06, a dielectric-dependent PBE0, r²SCAN and PBEsol, all at HSE06's static structure, with no spin–orbit coupling. Even in the hybrids, a small isotropic part can be off by tens of per cent or more for that reason, as each record's tests on radicals show. Each cell has one k-point. For the same spin density a coupling goes as 1/S. Against measured couplings, HSE06's median error in size was 7% for nuclei other than transition-metal guests' own, which passed our check, and 39% for those, which missed it: d³ and d⁵ ions were too small, and the d⁷ and d⁸ ions of Co, Ni and Cu too large."], "members": [{"member": "v_O, S = 1/2", "note": "a small coupling of Zr is rough; the PAW file's error in its metal's a is large", "HSE06": 70.5, "DD-PBE0": 71.7, "r²SCAN": 65.0, "PBEsol": 20.0}, {"member": "v_Si, S = 1/2", "note": "a small coupling of Zr is rough; the PAW file's error in its metal's a is large", "HSE06": -40.8, "DD-PBE0": -40.8, "r²SCAN": -40.4, "PBEsol": -43.8}], "agreement": {"margin": 1.0, "all methods": {"on_each_member's_sign": {"agree": 2, "disagree": 0}, "on_each_pair's_order": {"agree": 1, "disagree": 0}}, "DD-PBE0 against HSE06": {"on_each_member's_sign": {"agree": 2, "disagree": 0}, "on_each_pair's_order": {"agree": 1, "disagree": 0}, "mean_difference": 0.6, "mean_absolute_difference_as_percent_of_the_mean_size": 1.1, "mean_absolute_difference_in_changes_between_members_as_percent_of_their_mean_size": 1.1}, "r²SCAN against HSE06": {"on_each_member's_sign": {"agree": 2, "disagree": 0}, "on_each_pair's_order": {"agree": 1, "disagree": 0}, "mean_difference": -2.55, "mean_absolute_difference_as_percent_of_the_mean_size": 5.3, "mean_absolute_difference_in_changes_between_members_as_percent_of_their_mean_size": 5.3}, "PBEsol against HSE06": {"on_each_member's_sign": {"agree": 2, "disagree": 0}, "on_each_pair's_order": {"agree": 1, "disagree": 0}, "mean_difference": -26.8, "mean_absolute_difference_as_percent_of_the_mean_size": 48.1, "mean_absolute_difference_in_changes_between_members_as_percent_of_their_mean_size": 42.7}}}, {"quantity": "the principal hyperfine coupling of ⁹¹Zr, for the shell and along the axis where it's largest in HSE06, in MHz", "methods_and_checks": ["These are calculated by DFT in VASP, in HSE06, a dielectric-dependent PBE0, r²SCAN and PBEsol, all at HSE06's static structure, with no spin–orbit coupling. Even in the hybrids, a small isotropic part can be off by tens of per cent or more for that reason, as each record's tests on radicals show. Each cell has one k-point. For the same spin density a coupling goes as 1/S. Against measured couplings, HSE06's median error in size was 7% for nuclei other than transition-metal guests' own, which passed our check, and 39% for those, which missed it: d³ and d⁵ ions were too small, and the d⁷ and d⁸ ions of Co, Ni and Cu too large."], "members": [{"member": "v_O, S = 1/2", "note": "a small coupling of Zr is rough; the PAW file's error in its metal's a is large", "HSE06": 106.0, "DD-PBE0": 119.0, "r²SCAN": 83.7, "PBEsol": 82.3}, {"member": "v_Si, S = 1/2", "note": "a small coupling of Zr is rough; the PAW file's error in its metal's a is large", "HSE06": -120.0, "DD-PBE0": -112.0, "r²SCAN": -114.0, "PBEsol": -128.0}], "agreement": {"margin": 1.0, "all methods": {"on_each_member's_sign": {"agree": 2, "disagree": 0}, "on_each_pair's_order": {"agree": 1, "disagree": 0}}, "DD-PBE0 against HSE06": {"on_each_member's_sign": {"agree": 2, "disagree": 0}, "on_each_pair's_order": {"agree": 1, "disagree": 0}, "mean_difference": 10.5, "mean_absolute_difference_as_percent_of_the_mean_size": 9.3, "mean_absolute_difference_in_changes_between_members_as_percent_of_their_mean_size": 2.2}, "r²SCAN against HSE06": {"on_each_member's_sign": {"agree": 2, "disagree": 0}, "on_each_pair's_order": {"agree": 1, "disagree": 0}, "mean_difference": -8.15, "mean_absolute_difference_as_percent_of_the_mean_size": 12.5, "mean_absolute_difference_in_changes_between_members_as_percent_of_their_mean_size": 12.5}, "PBEsol against HSE06": {"on_each_member's_sign": {"agree": 2, "disagree": 0}, "on_each_pair's_order": {"agree": 1, "disagree": 0}, "mean_difference": -15.9, "mean_absolute_difference_as_percent_of_the_mean_size": 14.0, "mean_absolute_difference_in_changes_between_members_as_percent_of_their_mean_size": 6.9}}}]}